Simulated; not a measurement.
{"formula": "La2Ru3RhSi4", "space_group": "P-4m2", "property": "orbital make-up of the electronic states", "method": {"name": "r²SCAN, with Löwdin's projections of the states", "program": "our DFT code", "known_error": "In our tests on 61 crystals, our DFT code and VASP agreed within 0.05 eV on a centre and 1 point on a share nine times in ten, but another choice of orbitals often changes a share by 10 to 60% of itself, and typically moves a centre by 0.1 eV, or by 0.3 for an early metal's d and 0.7 for a metal's p."}, "notes": ["Our DFT code projects the states on free atoms' orbitals, made orthogonal by Löwdin's method, and our own script averages over energy, so counts and shares are approximate.", "A shell's centre is the mean energy of the middle 80% of its filled states, over all its element's atoms, and its marks are the means around their 10% and 90% points. Its count includes its share of the bonds, so a formally empty shell has one too.", "Energies are from the Fermi level, and states are counted down to −12 eV, or −17 for La 5d and Si 3p. A shell may have gaps between its marks, so its centre is a mean and needn't be a level. Weight in a distant band can pull a mark far out, and the centre too.", "Densities of states are of both spins, and are converged to about 5%, except beside narrow peaks and in dips. Those at the Fermi level are averaged over about 0.1 eV, so beside a steep edge they take in its tail.", "The rest of the states lies in shells that aren't named, such as most elements' outer s, or in no orbital, as between the atoms. Most metals' empty p shells aren't projected on, so their neighbours' counts and shares take in part of that weight.", "The d shell of La is wide enough to take in part of the neighbours' states, so its weight in the filled states and at the Fermi level can be too high.", "The f shell of La is empty in the free atom, so its count is mixed in from other states, and its weight in the filled states and at the Fermi level depends much on the projection."], "structure": {"cell": {"a": 4.202, "c": 10.098}, "sites": [["La", "2g", 0, 0.5, 0.2462], ["Ru", "1a", 0, 0, 0], ["Ru", "1b", 0.5, 0.5, 0], ["Ru", "1c", 0.5, 0.5, 0.5], ["Rh", "1d", 0, 0, 0.5], ["Si", "2g", 0, 0.5, 0.6134], ["Si", "2g", 0, 0.5, 0.8912]], "relaxed_in": "r²SCAN", "starting_structure": "a guess, made by putting other elements into another crystal's structure, and relaxing or resizing it with learned potentials"}, "values": {"filled_shells": {"La 5d": {"electrons_per_atom": 2.1, "centre_eV": -2.89, "lower_mark_eV": -7.7, "upper_mark_eV": -0.4}, "La 4f": {"electrons_per_atom": 0.2, "centre_eV": -2.11, "lower_mark_eV": -5.2, "upper_mark_eV": -0.3}, "Ru 4d": {"electrons_per_atom": 7.5, "centre_eV": -2.58, "lower_mark_eV": -5.1, "upper_mark_eV": -1.0}, "Rh 4d": {"electrons_per_atom": 8.3, "centre_eV": -3.29, "lower_mark_eV": -5.3, "upper_mark_eV": -1.6}, "Si 3p": {"electrons_per_atom": 2.7, "centre_eV": -3.48, "lower_mark_eV": -5.8, "upper_mark_eV": -1.1}}, "states_at_the_fermi_level_per_eV_per_atom": 0.43, "mean_states_per_eV_per_atom_in_ranges_from_the_fermi_level": {"−1.5 to 0 eV": 0.61, "−0.3 to 0 eV": 0.37, "0 to 0.3 eV": 0.44, "0 to 1.5 eV": 0.51}, "shares_at_the_fermi_level_percent": {"Ru 4d": 29, "La 5d": 29, "Si 3p": 21, "Rh 4d": 6, "La 4f": 3, "the rest": 12}, "states_at_the_fermi_level_per_eV_per_atom_of_its_element": {"La 5d": 0.62, "La 4f": 0.067, "Ru 4d": 0.42, "Rh 4d": 0.24, "Si 3p": 0.23}}, "ground_state": {"method": "r²SCAN", "program": "our DFT code", "energy_above_hull_meV_per_atom": 0, "magnetic_order": "none"}, "notes_on_the_results": {"notes": ["Within 1.5 eV of the Fermi level the density of states, per eV and atom and averaged over about 0.1 eV, is highest (1.19) at the lower end of that range. Within 1.5 eV of the Fermi level it is lowest (0.32) at +0.55 eV."]}, "run_times": {"this_property": ["Our DFT code, r²SCAN single point with density of states (10 atoms, 324 k-points, 1,792-point k-mesh for the density of states): 26 s on 16 vCPUs (AMD EPYC)."]}}